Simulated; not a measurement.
{"formula": "Hf4O", "space_group": "R-3", "property": "plasma frequency and Fermi velocity", "method": {"name": "r²SCAN", "program": "The DFT code and BoltzTraP2 26.3.1", "known_error": "In our tests on 28 metals, its plasma frequencies missed the measured ones by 13% in the median and were mostly too high, most of all in the magnets Fe and FeSn, at 1.7 and 2.6 times the measured."}, "notes": ["BoltzTraP2 interpolated the bands from 8342 irreducible k-points. The sums over the Fermi surface are at 300 K, without spin–orbit coupling. The plasma frequency is Drude's, unscreened. All electrons are taken to have one mean free path λ, which isn't calculated. Correlations that make electrons heavier are left out."], "caution": "Some of these results are doubtful; see the notes after them.", "values": {"plasma_frequency_eV": 1.58, "rms_fermi_velocity_1e5_m_per_s": 2.92, "resistivity_times_mean_free_path_1e-16_ohm_m2": 62.8, "lowest_plasma_frequency_eV": 1.55, "highest_plasma_frequency_eV": 1.65, "resistivity_times_mean_free_path_along_best_axis_1e-16_ohm_m2": 52.1, "resistivity_times_mean_free_path_along_worst_axis_1e-16_ohm_m2": 69.9}, "structure": {"cell": {"a": 5.564, "c": 30.55}, "sites": [["Hf", "18f", 0.0013, 0.3354, 0.8738], ["Hf", "18f", 0.0016, 0.3388, 0.3745], ["O", "3a", 0, 0, 0], ["O", "6c", 0, 0, 0.2498]], "relaxed_in": "r²SCAN", "starting_structure": "a guess, made by putting other elements into another crystal's structure, and relaxing or resizing it with learned potentials"}, "ground_state": {"method": "r²SCAN", "program": "dft", "energy_above_hull_meV_per_atom": 3, "magnetic_order": "none"}, "notes_on_the_results": {"notes": ["The plasma frequency is 1.55 eV in the ab plane and 1.65 along c, with a root mean square of 1.58. On their own k-mesh, these sums have 0.20 states per eV and atom at the Fermi level.", "The resistivity times λ is 69.9 × 10⁻¹⁶ Ω m² in the ab plane and 52.1 along c, with a harmonic mean of 62.8.", "These figures aren't quite converged: between the two densest k-meshes that were used, the lowest, the middle and the highest plasma frequency differ by 0.06, 0.06 and 0.04 eV, and their root mean square by 3%."]}, "run_times": {"this_property": ["r²SCAN single point with band energies, 17 runs (15 atoms, 196 k-points): from 22 s (bands at 56 k-points) to 4.1 min (bands at 1,390 k-points) on 16 vCPUs, summing to 25 min.", "BoltzTraP2, band interpolation and Boltzmann transport, 5 runs (15 atoms, 8 bands): from 3 s (56 irreducible k-points) to 54 s (2,864 irreducible k-points) on 4 vCPUs (AMD EPYC), summing to 72 s.", "BoltzTraP2, band interpolation and Boltzmann transport (15 atoms, 8 bands, 8,342 irreducible k-points): 3.5 min on 32 vCPUs (AMD EPYC).", "Together these used 8.7 vCPU-hours."]}}